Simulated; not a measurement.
{"property": "nucleation of a metal on a surface: a small cluster, flat against heaped", "metal": "In", "atoms": 5, "substrate": "bare rutile TiO₂(110)", "series": ["In clusters on bare rutile TiO₂(110), by the number of atoms", "Clusters of 5 atoms on bare rutile TiO₂(110), by the metal", "Clusters of 5 In atoms, by the substrate"], "slab": "The slab was cut from the bulk crystal, with 3 trilayers, of which the lowest is held. Its back has split water, which stands in for the crystal below. Its cell has 126 atoms. Binding on this face swings with the number of layers. The slab's highest filled level lies in its lower half, about 0.3 eV inside the upper half's gap.", "method": "Plane-wave PAW DFT, with a dipole correction, a 2×2 k-mesh and 0.03 eV of Gaussian smearing, from which the energies are extrapolated to none. r²SCAN+rVV10 (cutoff 570 eV) chose the structures. PBEsol (510 eV) and rev-vdW-DF2 (510 eV) relaxed those again wherever they give a value, with no wider search. All are on r²SCAN+rVV10's lattice. In the DFT code each final energy had a search for lower electronic states with collinear spins, which doesn't try every magnetic order. There is no spin–orbit, zero-point or thermal term, and no vibrations were calculated. The free atom is in each method's lowest state, which needn't be the real atom's.", "search": "The learned potentials PET-MAD-S v1.6.0 and PET-OMat-S v1.0.0 (with D3) and a third one relaxed 470 random, grown and altered starts, and any that split or came within 4.3 Å of its periodic image was dropped. r²SCAN+rVV10 at 450 eV on a 1×1 k-mesh shifted off Γ began to relax 21 of their low structures, and went on with 8, of which 2 had the full settings. A potential also chose some of the relaxations' steps, but every structure here ends on DFT's own forces (at most 0.06 eV/Å, or 0.08 in the other relaxed methods).", "definitions": "A cluster is heaped if an atom sits on top of others, or stands over 1.2 Å above one and clearly further from the slab, so an upright one counts. Any other is called flat, and can be tilted, puckered or even three-dimensional. Either may be a saddle. One under which a bond of the slab has parted counts apart, as reacted. Reactions, alloying and defects weren't searched for. But for their difference, the energies are of the lower of flat and heaped, and a positive binding is a gain.", "known_errors": "This method missed our own marks against measurements. In r²SCAN+rVV10, dimers' binding on metals had a median error of 47% (0.09 eV; always guessing the measured median gives 34%), too strong in 6 of 14, with the right sign in 10 of 11 changes over 0.1 eV. Lone atoms' binding, nearly all on metals, had a median error of 26% (0.53 eV; always guessing the measured median gives 15%), too strong in 21 of 26, with the right sign in 48 of 62 changes over 0.1 eV. Whether the flat cluster of six is the lower gave the observed wetting in 50 of 59 pairs, and wrongly said 'wets' in 9 and 'does not wet' in 0, while guessing that metals alone are wetted gets 50. No nitride, silica or passivated face was among these. A search of twice the effort from another seed, on 25 random pairs of this sort, ended over 0.1 eV lower for 8 of 129 structures and as much higher for 1 (by at most 1.2 eV, or 11% of that one's binding against free atoms). It found 6 forms that the first hadn't, and missed 3. With a denser mesh (and a metal one layer thicker) or a wider sheet, the binding per atom of 12 clusters of four against free atoms moved by at most 0.09 eV (2%). Heaped less flat moved by at most 0.11 eV (10% of its mean size), but for one case whose new search missed the lowest heap, by 2.0 eV.", "doubts": ["Some of these results are doubtful; see the notes after them."], "energies_eV": {"heaped less flat, for the whole cluster (positive if flat is lower)": {"r²SCAN+rVV10": 0.57, "PBEsol": 0.36, "rev-vdW-DF2": 0.74}, "binding per atom, against lone adatoms": {"r²SCAN+rVV10": -0.36, "PBEsol": -0.41, "rev-vdW-DF2": -0.46}, "binding of the last atom, against a lone adatom": {"r²SCAN+rVV10": -0.51, "PBEsol": -0.59, "rev-vdW-DF2": -0.62}, "binding per atom, against free atoms": {"r²SCAN+rVV10": 2.36, "PBEsol": 2.27, "rev-vdW-DF2": 2.22}, "binding against two clusters, of 3 and 2 atoms": {"r²SCAN+rVV10": -0.68, "PBEsol": -0.82}}, "agreement_on_the_sign": {"heaped less flat, for the whole cluster (positive if flat is lower)": "all 3 methods agree", "binding per atom, against lone adatoms": "all 3 methods agree"}, "structures_in_r²SCAN+rVV10": {"surface_cell_ang": [[10.97, 0.0], [3.31, 10.46]], "flat": {"shape": "planar", "raised_atoms": 0, "distances_between_neighbours_ang": [3.16, 3.69, 3.81, 3.82], "each_atom's_nearest_in_the_slab_ang": ["O 2.31, O 2.34, O 2.50", "O 2.34, O 2.34, O 2.54", "O 2.36, O 2.37, O 2.38", "O 2.36, O 2.41, O 2.41", "O 2.31, O 2.34, O 2.50"], "heights_over_the_clean_slab's_highest_atom_but_H_ang": [1.45, 1.49, 1.29, 1.27, 1.45], "largest_move_of_a_slab_atom_but_H_ang": 0.4, "bader_charge_e": 3.72, "atoms'_Hirshfeld_moments_muB": [0.0, 0.0, 0.0, 0.0, 0.0], "moment_of_the_cell_muB": 4.0, "work_function_eV": 3.6, "binding_within_the_cluster_lifted_off_and_frozen_eV": 3.75, "binding_of_that_frozen_cluster_to_the_slab_eV": 8.04, "distance_to_its_periodic_image_ang": 4.7, "atoms_from_its_middle_ang": ["In 4.47 -1.18 0.06", "In 0.67 -0.89 0.10", "In -1.52 2.07 -0.10", "In -3.38 4.62 -0.12", "In -0.23 -4.61 0.06"], "nearest_slab_atoms_ang": ["O 4.94 0.63 -1.29", "O -2.09 -4.51 -1.30", "O 2.55 -1.05 -1.27", "O 0.24 -2.74 -1.27", "O -3.59 4.90 -2.45", "O -3.54 2.50 -1.25", "O -1.31 4.13 -1.24", "O -1.26 1.72 -2.44", "O 4.92 -1.78 -2.33", "O 0.21 -5.23 -2.33", "O 0.19 -0.26 -2.31", "Ti 1.51 -2.08 -2.53", "Ti 3.75 -0.09 -2.74", "Ti -1.06 -3.61 -2.74", "Ti -2.44 3.33 -2.85"]}, "heaped": {"shape": "three-dimensional", "raised_atoms": 1, "distances_between_neighbours_ang": [3.04, 3.17, 3.23, 3.32, 3.82, 3.84], "each_atom's_nearest_in_the_slab_ang": ["O 4.41", "O 2.19, O 2.27, O 2.31", "O 2.20, O 2.34, O 2.34", "O 2.13, O 2.33, O 2.38", "O 2.33, O 2.33, O 2.48"], "heights_over_the_clean_slab's_highest_atom_but_H_ang": [3.41, 1.2, 1.28, 1.29, 1.42], "largest_move_of_a_slab_atom_but_H_ang": 0.33, "bader_charge_e": 3.5, "atoms'_Hirshfeld_moments_muB": [0.0, 0.0, 0.0, 0.0, 0.0], "moment_of_the_cell_muB": 4.5, "work_function_eV": 3.34, "binding_within_the_cluster_lifted_off_and_frozen_eV": 5.25, "binding_of_that_frozen_cluster_to_the_slab_eV": 5.97, "distance_to_its_periodic_image_ang": 5.7, "atoms_from_its_middle_ang": ["In 0.16 -0.72 1.69", "In -1.83 0.40 -0.52", "In 2.70 -0.93 -0.44", "In 0.14 -2.90 -0.43", "In -1.17 4.16 -0.30"], "nearest_slab_atoms_ang": ["O -0.09 -4.65 -1.62", "O -1.57 2.28 -1.61", "O 4.54 -1.22 -1.60", "O -3.82 0.54 -1.60", "O -1.55 -0.17 -2.74", "O 2.15 -2.89 -1.59", "O 0.73 4.01 -1.65", "O 2.25 -0.45 -2.69", "O -0.15 -2.19 -2.68", "O -1.60 4.76 -2.67", "Ti 1.15 -3.89 -3.01", "Ti -2.85 1.53 -3.07", "Ti 3.55 -2.12 -3.03", "Ti -0.28 3.08 -3.00"]}}, "lone_adatom": {"binding_against_the_free_atom_eV": {"r²SCAN+rVV10": 2.72, "PBEsol": 2.68, "rev-vdW-DF2": 2.68}, "in_r²SCAN+rVV10": {"each_atom's_nearest_in_the_slab_ang": ["O 2.29, O 2.29"], "heights_over_the_clean_slab's_highest_atom_but_H_ang": [1.82], "largest_move_of_a_slab_atom_but_H_ang": 0.25, "bader_charge_e": 0.8, "atoms'_Hirshfeld_moments_muB": [0.0], "moment_of_the_cell_muB": 0.0, "work_function_eV": 4.33}}, "free_atom's_unpaired_electrons": {"r²SCAN+rVV10": 1.0, "PBEsol": 1.0, "rev-vdW-DF2": 1.0, "HSE06+D3(BJ)": 1.0}, "clean_slab_in_r²SCAN+rVV10": {"band_edges_from_the_vacuum_on_a_2x2_mesh_through_Gamma_eV": [-7.53, -5.3]}, "other_runs": "Those of the lone adatom, the clean slab and the other references are in this pair's record of two atoms, and each smaller cluster's in its own.", "notes_on_the_results": {"doubts": ["With 4 and 5 In a learned potential gave a lower structure that came too near its periodic image, such as an endless chain, so a larger cell may hold a lower and longer shape.", "The program questioned the state or energy of the lone adatom in HSE06+D3(BJ) (excitonic_instability), the flat cluster of 4 in HSE06+D3(BJ) (changed_filling, gap_may_close), the heaped cluster of 4 in rev-vdW-DF2 (unconfirmed_state) and the heaped cluster of 4 in HSE06+D3(BJ) (changed_filling, gap_may_close, unconfirmed_state)."]}, "run_times": ["relaxations with a learned potential, and not DFT, 5 runs (131 atoms): 3 to 34 s each on one shared H100.", "search for a cluster's structures on the learned potential PET-MAD-S v1.6.0 (131 atoms): 758 s on 8 vCPUs (Intel Xeon).", "search for a cluster's structures on the learned potential PET-OMat-S v1.0.0 (131 atoms): 783 s on 8 vCPUs (Intel Xeon).", "r²SCAN+rVV10 points of a first look at a cluster, in the DFT code, 9 runs (131 atoms): 13 to 30 s each on one H100.", "r²SCAN+rVV10 points of a first look at a cluster (first steps chosen on PET-MAD-S v1.6.0, corrected to them), in the DFT code, 7 runs (131 atoms): 23 to 38 s each on one H100.", "r²SCAN+rVV10 points of a first look at a cluster (first steps chosen on PET-OMat-S v1.0.0, corrected to them), in the DFT code, 5 runs (131 atoms): 21 to 33 s each on one H100.", "r²SCAN+rVV10 points that relax a cluster, in the DFT code, 2 runs (131 atoms): 43 to 47 s each on one H100.", "r²SCAN+rVV10 points that relax a cluster (first steps chosen on PET-MAD-S v1.6.0, corrected to them), in the DFT code, 3 runs (131 atoms): 44 to 94 s each on one H100.", "r²SCAN+rVV10 points that relax a cluster (first steps chosen on PET-OMat-S v1.0.0, corrected to them), in the DFT code, 3 runs (131 atoms): 33 to 42 s each on one H100.", "r²SCAN+rVV10 points that relax a cluster, with the search for lower states, in the DFT code (131 atoms): 45 s on one H100.", "r²SCAN+rVV10 points that relax a cluster, with the search for lower states (first steps chosen on PET-MAD-S v1.6.0, corrected to them), in the DFT code (131 atoms): 61 s on one H100.", "PBEsol points that relax a cluster, with the search for lower states, in the DFT code (131 atoms): 70 s on one H100.", "rev-vdW-DF2 points that relax a cluster, with the search for lower states, in the DFT code (131 atoms): 47 s on one H100.", "r²SCAN+rVV10 single points of a cluster lifted off its slab, with the search for lower states, in the DFT code, 2 runs (5 atoms): 19 to 23 s each on one H100.", "PBEsol points that relax a cluster, with the search for lower states (first steps chosen on PET-MAD-S v1.6.0, corrected to them), in the DFT code (131 atoms): 69 s on one H100.", "rev-vdW-DF2 points that relax a cluster, with the search for lower states (first steps chosen on PET-MAD-S v1.6.0, corrected to them), in the DFT code (131 atoms): 79 s on one H100."]}